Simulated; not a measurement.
{"reaction": "SiHCl3 + SiH2I2 → SiHCl2I + SiH2ClI", "what": "Exchange of ligands in the gas: Cl on Si changes places with I on the Si of SiH2I2.", "about": "One reaction of two uncharged molecules in the gas. The first is a precursor for atomic layer or chemical vapour deposition, a fragment of one or the product of its earlier exchanges, and the other a co-reactant, etchant, by-product or radical that it may meet. Such reactions run where doses overlap, and are only analogues of those on a surface. The reaction was listed by rule, so the same pair may react faster in another way, and its molecules may never have been made. Each is taken as a monomer, though some, such as BH3 and many of Al's, dimerise. Formulas show which atoms are joined, and no multiple bonds.", "method": {"program": "PySCF 2.15.1, in Gaussian basis sets with density fitting. Elements beyond Kr have scalar-relativistic core potentials, and lighter ones no relativity.", "search": "The learned potential OrbMol-v2 searched each molecule's shapes, conformers and spins. It sought the path from random guesses with the bonds half made, and by drawing the free molecules together, and followed each saddle down on both sides. Isomers of one complex are taken to interconvert freely.", "structures": "The lowest few forms of each molecule and the lowest path's saddles were relaxed in ωB97X-D3(BJ), in def2-TZVP with def2-SVP on C and H. So were that path's intermediates, and the reactants' complex and the deepest one where the potential binds them by over 34 kJ/mol, in one whole spin. That functional also gave the harmonic vibrations (by finite differences), the dipoles, the Mayer bond orders and the Hirshfeld charges, whose free atoms are spherical, spin-restricted Hartree–Fock ones.", "energies": "Single points on those structures in def2-TZVPD, with no counterpoise correction. ωB97M-V is the main method, and each molecule has the spin that is lowest in it. Open shells are unrestricted, and so is a singlet saddle, pair's complex or molecule with a partly filled d shell, where ωB97X-D3(BJ) finds that lower. Those states were tested for stability only in that functional, from which the others start. The d⁰ molecules of Cr, Ru and Os were tested too, unless a doubt says otherwise, but are taken as open shells only where all four functionals prefer that by 8 kJ/mol or more, since exact exchange favours it. Other singlet molecules are restricted and untested. r²SCAN has no exact exchange, and usually puts barriers too low. Spin–orbit coupling is left out, but for the levels of free O, OH and halogen atoms, which are from separate first-order PBE0 runs in our DFT code.", "CCSD(T)": "On restricted Hartree–Fock orbitals with a frozen core, in def2-TZVPP, plus MP2's change on going to def2-QZVPP. It isn't extrapolated to a complete basis. Transition metals' outer s and p shells, and the d shells of Ga to Br and In to I, are correlated in these valence bases with no counterpoise correction, which overbinds their saddles and complexes (by up to 26 kJ/mol, or 39%, in a few tests in MP2).", "thermal_terms": "Ideal gases at 1 bar, of rigid rotors with unscaled harmonic vibrations, each in one conformer. The entropy of modes under about 100 cm⁻¹ is damped by Grimme's formula. All the methods share these terms.", "rates": "Transition-state theory from the free reactants over each saddle, with Eckart's tunnelling. That is in series with their meeting, as hard spheres 5 Å across, and with the products' parting, by detailed balance with such a meeting (or for a single product, with its falling apart at kT/h). They're forward rates, in the limit of high pressure, with any complex in a steady state. An error of 10 kJ/mol changes one eightfold at 300 °C. The shared entropies' error can be tenfold too, and isn't in the spread."}, "known_errors": ["Against measurements on small molecules, ωB97M-V missed three of our five marks. Its reaction enthalpies are off by 7 kJ/mol on average (8%) in 27 cases with no transition metal, which passed, and by 20 (24%) in 14 with one, which missed. Its 16 rates of abstraction are off threefold on average, which passed. Its 12 other rates are off twentyfold, and their changes between like cases by 106%, which missed. The worst are its only two of transition metals: Ti(NMe2)4 with NH3 is ten million times too slow, for no known reason, and Fe(CO)4 with H2, which changes spin, 20,000 times too fast. Its 20 activation energies are off by 7 kJ/mol (42%), which missed. In that order CCSD(T), which lacks that Ti case, is off by 6%, 16%, elevenfold, eightfold and 21%. Four more cases have no calculated rate. Nearly all the rates are of silanes and germanes, and none is of Mo, W, Ru, Rh or Ir, nor of an exchange between centres, a silylation, an addition to an oxo or a transfer of O.", "In 47 random cases with a rate, most of them small, a separate search from other random starts gave one over ten times higher in 1 (2%), by 300,000 times, and over ten times lower in 2.", "DFT refines only the potential's lowest saddle for a stage, unless that fails. "], "molecules": {"SiHCl3": {"spin": "singlet", "reacting_bonds": ["Si–Cl 2.03 Å, order 1.22"], "charges_e": ["Si +0.35"], "dipole_D": 0.83, "symmetry_number": 3}, "SiH2I2": {"spin": "singlet", "reacting_bonds": ["Si–I 2.41 Å, order 1.18"], "charges_e": ["Si +0.24"], "dipole_D": 0.84, "symmetry_number": 2}, "SiHCl2I": {"spin": "singlet", "reacting_bonds": ["Si–I 2.40 Å, order 1.21"], "charges_e": ["Si +0.30"], "dipole_D": 0.76, "symmetry_number": 1}, "SiH2ClI": {"spin": "singlet", "reacting_bonds": ["Si–Cl 2.04 Å, order 1.18"], "charges_e": ["Si +0.30"], "dipole_D": 1.06, "symmetry_number": 1}}, "reaction_enthalpy_at_298_K_kJ_mol": {"ωB97M-V": 6.1, "PW6B95-D3(BJ)": 6.0, "PBE0-D3(BJ)": 6.1, "r²SCAN-D4": 6.4, "CCSD(T)": 6.7, "range": "0.7 kJ/mol, of values near zero", "signs": "agree"}, "of_which_zero_point_kJ_mol": 0.0, "reaction_entropy_at_298_K_J_mol_K": 16.5, "ωB97M-V_reaction_free_energy_at_1_bar_kJ_mol": {"100 °C": -0.1, "200 °C": -1.8, "300 °C": -3.6, "400 °C": -5.3}, "paths": [{"whole_spin": "singlet", "tries": 192, "path": "The lowest found. A lower one may exist.", "stages": [{"saddle_between": "the reactants' complex and the products' complex, by descents in DFT", "imaginary_mode_cm-1": "115i", "enthalpy_over_the_free_reactants_at_298_K_kJ_mol": {"ωB97M-V": 164.3, "PW6B95-D3(BJ)": 150.7, "PBE0-D3(BJ)": 147.3, "r²SCAN-D4": 159.2, "CCSD(T)": 170.2, "range": "22.9 kJ/mol, 14% of their mean size", "signs": "agree"}, "of_which_zero_point_kJ_mol": 0.8, "entropy_at_298_K_J_mol_K": -169.5, "parting": ["Si–Cl 2.53 Å, order 0.49", "Si–I 2.53 Å, order 0.84"], "forming": ["Si–I 2.52 Å, order 0.88", "Si–Cl 2.42 Å, order 0.59"], "charge_on_the_first_reactants_atoms_e": -0.18, "structure_Å": "Cl 0.00 0.00 0.00; Si -1.58 -1.08 0.67; H -2.19 -2.11 -0.17; Cl -3.10 0.35 0.69; Cl 0.00 -3.01 1.10; I -1.66 -1.26 3.18; Si 0.15 -3.00 3.51; H 1.51 -2.50 3.34; H -0.27 -4.40 3.42; I -0.08 -2.71 5.99"}]}], "rates": {"°C": [100, 200, 300, 400], "log10_rate_constant_cm3_per_molecule_and_s": {"ωB97M-V": [-38.4, -33.4, -30.1, -27.8], "PW6B95-D3(BJ)": [-36.5, -31.9, -28.9, -26.8], "PBE0-D3(BJ)": [-36.0, -31.5, -28.6, -26.5], "r²SCAN-D4": [-37.6, -32.8, -29.7, -27.4], "CCSD(T)": [-39.2, -34.1, -30.7, -28.3], "range": [3.2, 2.6, 2.1, 1.8]}, "ωB97M-V_log10_chance_per_collision": [-28.7, -23.8, -20.6, -18.3], "ωB97M-V_limited_at_300_°C_by": "a saddle", "ωB97M-V_tunnelling_factor_at_the_highest_saddle": [1.0, 1.0, 1.0, 1.0]}, "run_times": ["search over shapes, conformers and spins, with the learned potential OrbMol-v2, 4 runs (5 atoms): 13 to 17 s each on 4 vCPUs (AMD EPYC).", "ωB97X-D3(BJ) relaxations and vibrations, and single points in four functionals, in PySCF, 2 runs (5 atoms): 83 to 113 s each on 8 vCPUs (AMD EPYC, Intel Xeon).", "ωB97X-D3(BJ) relaxations and vibrations, and single points in four functionals, in PySCF, 2 runs (5 atoms): 95 to 118 s each on 4 vCPUs (AMD EPYC).", "search for a reaction's path, with the learned potential OrbMol-v2, 2 runs (10 atoms): 101 to 241 s each on 16 vCPUs (Intel Xeon).", "ωB97X-D3(BJ) saddle search and vibrations, and single points in four functionals, in PySCF (10 atoms): 3,317 s on 8 vCPUs (AMD EPYC).", "CCSD(T) in a triple-zeta basis, and MP2 in that and a quadruple-zeta one, in PySCF (10 atoms): 2,439 s on 32 vCPUs (Intel Xeon).", "CCSD(T) in a triple-zeta basis, and MP2 in that and a quadruple-zeta one, in PySCF, 2 runs (5 atoms): 82 to 143 s each on 4 vCPUs (AMD EPYC).", "CCSD(T) in a triple-zeta basis, and MP2 in that and a quadruple-zeta one, in PySCF, 2 runs (5 atoms): 122 to 155 s each on 8 vCPUs (AMD EPYC)."]}